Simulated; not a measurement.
{"formula": "ZrSb(PO4)3", "space_group": "R3c", "property": "phonon spectrum", "method": {"name": "harmonic phonons by finite displacements in r²SCAN", "program": "Our DFT code for the forces and phonopy 4.13 for the dynamical matrices, with our own scripts for the force constants, their interpolation and the sums", "known_error": "In our tests of r²SCAN, 11 of 136 crystals with a measured structure had an imaginary mode, and in 7 crystals whose lowest mode was at 20i to 73i cm⁻¹, VASP's lay within 9 cm⁻¹ of it. Those tests had phonopy's usual interpolation, and not this one, which hasn't been tested against measurement. It's least sure for the softest sound waves, which it can make too stiff or too soft, above all in layers, chains or molecules."}, "notes": ["The force constants are from frozen waves at 4 distinct wavevectors, on a superlattice that is at least 17 Å across.", "The LO–TO splitting is from Born charges and ε∞ found by perturbation theory in our DFT code with r²SCAN.", "The zone's boundary is listed only where a wave doubles the cell.", "A negative frequency is an imaginary one.", "Wavevectors q are in the reciprocal axes of the conventional cell.", "The values leave out spin–orbit coupling.", "The remaining notes are on the crystal's structure and ground state.", "The gap in r²SCAN is typically 20 to 30% too narrow, by our tests."], "caution": "Some of these results are doubtful; see the notes after them.", "structure": {"cell": {"a": 8.722, "c": 22.303}, "sites": [["Zr", "6a", 0, 0, 0.0009], ["Sb", "6a", 0, 0, 0.2173], ["P", "18b", 0.0627, 0.3733, 0.2795], ["O", "18b", 0.0122, 0.1914, 0.5583], ["O", "18b", 0.0592, 0.1956, 0.2725], ["O", "18b", 0.1318, 0.4555, 0.6232], ["O", "18b", 0.1815, 0.4547, 0.336]], "relaxed_in": "r²SCAN", "starting_structure": "a guess, made by putting other elements into another crystal's structure, and relaxing or resizing it with learned potentials"}, "values": {"has_imaginary_modes": true, "most_imaginary_frequency_cm-1": -44, "most_imaginary_at": "Γ", "highest_frequency_cm-1": 1292, "optical_frequencies_at_gamma_cm-1": [-44, -27, -27, 94, 94, 100, 110, 110, 134, 138, 138, 148, 154, 160, 160, 167, 169, 169, 184, 187, 187, 198, 202, 202, 232, 232, 233, 238, 243, 243, 251, 271, 271, 286, 286, 302, 307, 316, 316, 338, 338, 357, 362, 362, 366, 400, 400, 405, 405, 413, 420, 420, 424, 434, 434, 438, 442, 538, 538, 547, 547, 547, 552, 564, 564, 577, 588, 588, 591, 615, 629, 629, 654, 654, 660, 927, 927, 979, 979, 986, 1035, 1035, 1049, 1051, 1051, 1074, 1074, 1081, 1081, 1088, 1100, 1111, 1118, 1118, 1130, 1130, 1180, 1243, 1292], "frequencies_at_zone_boundary_cm-1": {"q = (1/2, 0, 1/2)": [-38, -38, 43, 43, 66, 66, 95, 95, 102, 102, 109, 109, 136, 136, 151, 151, 158, 158, 173, 173, 187, 187, 194, 194, 207, 207, 215, 215, 228, 228, 233, 233, 242, 242, 250, 250, 294, 294, 306, 306, 330, 330, 351, 351, 360, 360, 374, 374, 399, 399, 406, 406, 420, 420, 424, 424, 431, 431, 439, 439, 541, 541, 552, 552, 559, 559, 566, 566, 575, 575, 583, 583, 631, 631, 640, 640, 655, 655, 951, 951, 955, 955, 1024, 1024, 1042, 1042, 1054, 1054, 1077, 1077, 1082, 1082, 1101, 1101, 1119, 1119, 1125, 1125, 1200, 1200, 1276, 1276], "q = (0, 1/2, 1)": [-5, 23, 45, 68, 73, 76, 80, 84, 91, 100, 109, 110, 112, 116, 124, 136, 137, 147, 160, 165, 178, 192, 194, 201, 209, 221, 226, 230, 234, 235, 237, 243, 251, 260, 268, 277, 281, 293, 307, 314, 315, 321, 343, 350, 355, 360, 369, 370, 397, 400, 401, 406, 418, 418, 425, 428, 431, 435, 436, 438, 539, 545, 547, 549, 557, 558, 562, 568, 574, 583, 584, 589, 627, 634, 641, 645, 651, 651, 927, 966, 973, 980, 998, 1014, 1038, 1047, 1050, 1060, 1078, 1081, 1081, 1086, 1093, 1098, 1121, 1123, 1126, 1128, 1194, 1196, 1273, 1282], "q = (0, 0, 3/2)": [24, 24, 70, 70, 70, 70, 100, 100, 100, 100, 119, 119, 131, 131, 131, 131, 152, 152, 183, 183, 185, 185, 185, 185, 206, 206, 223, 223, 223, 223, 240, 240, 240, 240, 251, 251, 301, 301, 301, 301, 316, 316, 359, 359, 359, 359, 381, 381, 398, 398, 398, 398, 425, 425, 428, 428, 428, 428, 444, 444, 550, 550, 551, 551, 551, 551, 569, 569, 569, 569, 583, 583, 643, 643, 643, 643, 644, 644, 952, 952, 952, 952, 1034, 1034, 1044, 1044, 1044, 1044, 1078, 1078, 1078, 1078, 1102, 1102, 1124, 1124, 1124, 1124, 1188, 1188, 1283, 1283]}, "dispersion_cm-1": {"(ζ, 0, 0)": {"ζ = 0": [-44, -27, -25, 0, 0, 0, 94, 94, 100, 110, 110, 134, 138, 138, 148, 154, 160, 160, 167, "…", 1130, 1180, 1233, 1243, 1292], "ζ = 3/4*": [-30, 12, 50, 59, 68, 73, 81, 87, 101, 107, 115, 116, 122, 135, 141, "…", 1126, 1191, 1193, 1276, 1284], "ζ = 3/2": [-5, 23, 45, 68, 73, 76, 80, 84, 91, 100, 109, 110, 112, 116, 124, "…", 1128, 1194, 1196, 1273, 1282]}, "(ζ, ζ, 0)": {"ζ = 0": [-44, -27, -25, 0, 0, 0, 94, 94, 100, 110, 110, 134, 138, 138, 148, 154, 160, 160, 167, "…", 1130, 1180, 1233, 1243, 1292], "ζ = 1/3*": [-30, 24, 33, 46, 53, 73, 73, 89, 97, 107, 110, 115, 121, 134, 140, "…", 1126, 1196, 1200, 1275, 1277], "ζ = 1/2": [-5, 23, 45, 68, 73, 76, 80, 84, 91, 100, 109, 110, 112, 116, 124, "…", 1128, 1194, 1196, 1273, 1282]}, "(0, 0, ζ)": {"ζ = 0": [-44, -27, -27, 0, 0, 0, 94, 94, 100, 110, 110, 134, 138, 138, 148, 155, 160, 160, 167, 169, 169, 184, 187, 187, "…", 1130, 1130, 1180, 1183, 1277, 1292], "ζ = 3/4*": [-34, 32, 32, 41, 54, 54, 90, 90, 101, 110, 110, 133, 136, 136, 136, 153, 153, 163, 169, 169, 170, 187, 187, "…", 1128, 1128, 1184, 1185, 1278, 1290], "ζ = 3/2": [24, 24, 70, 70, 70, 70, 100, 100, 100, 100, 119, 119, 131, 131, 131, 131, 152, 152, 183, 183, 185, 185, 185, 185, 206, 206, 223, 223, 223, 223, 240, 240, 240, 240, 251, 251, 301, 301, 301, 301, 316, 316, 359, 359, 359, 359, "…", 1078, 1078, 1078, 1078, 1102, 1102, 1124, 1124, 1124, 1124, 1188, 1188, 1283, 1283]}}, "density_of_states": {"bin_width_cm-1": 100, "percent_of_modes": [7, 15, 14, 11, 10, 12, 6, 0, 0, 4, 11, 6, 2], "percent_imaginary": 1.3}, "mean_frequency_cm-1": null, "zero_point_energy_meV_per_atom": null, "vibrational_entropy_J_per_K_mol_atoms": null, "isochoric_heat_capacity_J_per_K_mol_atoms": null}, "ground_state": {"method": "r²SCAN", "program": "our DFT code", "energy_above_hull_meV_per_atom": 3, "magnetic_order": "none"}, "notes_on_the_results": {"notes": ["For the interpolation, each force constant, apart from the dipoles' part, which is summed by Ewald's method, is shared among its pair's periodic images, with weights that fall as the seventh power of their distance, and the shares are then adjusted to meet Born and Huang's conditions of rotational invariance and zero stress. That leaves the modes at the superlattice's own wavevectors as they were calculated.", "There are imaginary modes at 3 of the 4 wavevectors that were calculated. The lowest calculated mode is 44i cm⁻¹ at Γ. It has 97% of its kinetic energy on O, and moves the atoms mostly perpendicular to c. O moves furthest. So the crystal would distort at 0 K, unless zero-point motion prevents it. Heat can make such a structure stable, which harmonic phonons can't show.", "The optical frequencies at Γ are without the shift of the longitudinal modes, which takes none above the highest.", "The sums over the modes don't count as values, since they need every mode to be real. With every imaginary mode, which is 1.3% of all, taken as a real one of the same size, the sums over the zone give a mean frequency of 503 cm⁻¹, a zero-point energy of 93.5 meV per atom, and at 298 K an entropy of 17.4 and a heat capacity of 16.0 J/(K·mol of atoms). The lowest gap in the spectrum runs from 449 to 538 cm⁻¹.", "The dispersion's lines are in the reciprocal axes of the conventional cell, and run from Γ up to the wave that doubles the primitive cell. A point with * is interpolated, which is least sure for the lowest branches, and can make a real mode imaginary, or an imaginary one real. At ζ = 0 the longitudinal modes have their shift for that direction. Only the lowest and the highest modes are listed, and … stands for the rest."]}, "run_times": {"this_property": ["Our DFT code, r²SCAN single point (34 atoms, 4×4×4 k-mesh): 38 s on 4 vCPUs (AMD EPYC).", "Our DFT code, r²SCAN single point, 153 runs: from 22 s (34 atoms, 4×4×4 k-mesh) to 97 s (68 atoms, 32 k-points) on 16 vCPUs, summing to 1.7 h.", "Our DFT code, r²SCAN DFPT permittivity and Born charges with their ground state (34 atoms, 25 k-points, further k-points of its own for the field's response): 24 s on 16 vCPUs (AMD EPYC).", "phonopy, phonon spectrum and thermal properties from given force constants (34 atoms): 10 s on 4 vCPUs (AMD EPYC).", "phonopy, phonon spectrum and thermal properties from given force constants (34 atoms): 2.0 min on 1 vCPU (Intel Xeon).", "phonopy, phonon density of states from given force constants (34 atoms): 35 s on 1 vCPU (Intel Xeon).", "phonopy, phonon dispersion from given force constants (34 atoms): 2 s on 1 vCPU (Intel Xeon).", "Together these used 27 vCPU-hours."]}}